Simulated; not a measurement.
{"film": "amorphous InGaZnO₄ of low density (4.75 g/cm³)", "defect": "one H in an oxygen vacancy", "series": "Single H atoms in oxygen vacancies in amorphous InGaZnO₄ of low density (4.75 g/cm³), from site to site", "method": "Plane-wave PAW DFT in our DFT code, at the one k-point (¼, ¼, ¼) and at the film's own fixed lattice. r²SCAN found the structures, with the middle of a smooth cutoff at 330 eV in the searches and then at 540 eV. HSE06, DD-PBE0 and HISS are single points at those structures, at 510 eV. DD-PBE0 has 1/ε∞ = 0.337 of exact exchange, by the film's calculated ε∞, and HISS is a double range-separated hybrid. An even number of electrons was relaxed without spin, and then tested for a lower magnetic state in r²SCAN, but in the hybrids only at saddles with a narrow gap. \"HSE06, relaxed\" is no single point, but has each structure converged again in HSE06. At each charge DFT relaxed starting structures about the site, and for a full shell that stayed there a learned potential proposed more. The lowest form at the site was taken, which needn't be the lowest in the cell. Where hops were searched, it then settled, step by step, into any lower minimum that it reaches with its electrons kept, either over less than 0.2 eV or, if that minimum is no hop away, by a way no higher than its lowest hop. Values are for the settled form unless they say otherwise. Only forms with the H on metal were searched, and a hydroxyl beside trapped electrons may lie lower. Further electrons count as the defect's if a metal within 4.2 Å of the H has a good share of them, so their trap may be a new bond beside it. Some starts at −1 moved metals or an O by 1 to 3 Å to make room for one, and how fast such a form arises is unknown. The learned potential followed up only the first round of those starts, and only where that gave a new or lower form. A hop moves an O or H by over 1.5 Å to another site, or changes what an H is bonded to. It keeps any trapped electrons at every minimum and saddle on its way, and in r²SCAN has a barrier back of at least 0.15 eV. Its barrier is r²SCAN's highest saddle over the start, with no zero-point energy or correction for images. Where it has several, those within 0.1 eV of that one were tested too, and some lower ones, as where its prefactor is large. Its rate adds the waiting time over any of them that lengthens the wait by a quarter or more in some method. An untested one may still be the slowest. A rate is along that one way, and counts no time in any minimum but the start. A hop's end may fall further. A single hop may be undone, so these aren't the activation energies of diffusion. Climbing-image nudged elastic bands (NEBs) ran towards the likeliest neighbouring minima. A saddle was sought at each hump, and any that converged was relaxed down both sides, until saddles, or NEBs with no hump, joined the two ends, or a few rounds had run. The lowest hops found are given, with each sort of end in turn. Rates are from harmonic transition-state theory with quantum modes and no thermal expansion, times Skodje and Truhlar's tunnelling factor for a parabolic barrier. A prefactor is one saddle's rate divided by exp(−barrier/kT), so it includes the zero-point energy, which the barrier leaves out. Every method's rate has r²SCAN's prefactor, in which any other mode within 15 cm⁻¹ of zero counts as 15. The modes are the whole cell's, at the lower cutoff. Structures and charges are r²SCAN's. In, Ga and Zn count as bonded to O within 2.65, 2.35 and 2.5 Å, and to H within 2.45, 2.2 and 2.25. A bond to O is broken or made if it passes that by 0.15 Å on both sides. Coordinates are in Å from the O, the vacant site, the H or the middle of two H.", "film's_making": "The film is modelled by 8 cubic, periodic and stoichiometric cells of 168 atoms, with no surface and no hydrogen of their own. A learned potential cooled each from a melt, at 10 K/ps from 1,900 to 700 K, in a swollen box that it then released, which left it less dense, with wider voids. r²SCAN relaxed the cells to zero pressure, though a cube keeps a shear stress of about 1 GPa, and aged them: it put a vacancy (neutral, and +2) or a proton at each O, or a hydride beside each metal atom, relaxed, undid that and relaxed again, and kept any form that was over 0.04 eV lower with no O–O or metal–metal bond. A wider search can still find lower ones. A sputtered or ALD film isn't made so, and its structure may differ.", "known_errors": "At 34 sites r²SCAN's search was repeated with twice the effort and another seed. Of their 50 lowest barriers, 37 stayed within 0.05 eV. The rest moved by a median of 24%, and three several-fold, mostly as the defect began in another form. At the full cutoff and with opposite finite differences, 12 hops' r²SCAN prefactors moved by 0.08 of a decade (root mean square; 20%), but the harmonic approximation itself wasn't tested. Converged again in cells eight times as large, in r²SCAN at the lower cutoff, 61 barriers moved by 0.10 eV (root mean square; 12% of their mean), and most where the defect rearranges the film widely. Nine more had saddles whose filled level lay over r²SCAN's conduction edge or within 0.3 eV of it, and at least four of those ionised. Even with their electrons kept at the defect, the nine fell by 25% on average (17% in HSE06 at those structures), and two by over 75%. At the same structures, 31 r²SCAN barriers differed in VASP by 0.05 eV (root mean square; 6%). Against the RPA at the same structures, 36 barriers of defects with H were on average 12% lower in r²SCAN, and 7 to 8% in HSE06 and DD-PBE0, while HISS's scattered by 12%. For 24 of bare vacancies, the root mean square difference was 5% in HSE06 and DD-PBE0, 10% in r²SCAN and 14% in HISS.", "lab_check": "We found no measured barrier or rate that is known to be this defect's, so these values are unchecked. Models of films' anneals and transistors' drift that were built on like calculations have missed their tests against measurements.", "cell": {"atoms": "In24 Ga24 Zn24 O96", "side_Å": 13.91, "film's_density_g/cm³": 4.75}, "site": "cell 2, site 135 (GaZn2), an O that was chosen at random, apart from its cell's others", "charges": [{"charge": "+1", "start": {"vacant_O_site_in_the_perfect_film": {"its_metals_(and_how_many_O_each_has)": "Ga at 1.80 Å (4 O), Zn at 1.91 Å (4 O), Zn at 2.10 Å (4 O)", "Bader_charge_e": -1.29, "electron's_potential_energy_over_the_mean_at_O_eV": 0.09}, "hydrogen_is": "H on metal", "hydrogen": [{"nearest_O_Å": 2.742, "its_metals": "Ga at 1.63 Å (3 O), Zn at 1.94 Å (3 O)", "Bader_charge_e": -0.43}]}, "search": "36 relaxations at neighbouring places, 15 NEBs and 23 saddles", "hops": [{"hop": "from H on metal to a hydroxyl", "saddles_on_the_way": 1, "H_moves_Å": [2.73], "film's_change": {"furthest_move": "Zn by 0.42 Å"}, "saddle": {"its_unstable_mode_moves_most": "H", "hydrogen": [{"nearest_O_Å": 1.474, "its_metals": "Ga at 1.78 Å (3 O), In at 2.37 Å (5 O)", "Bader_charge_e": -0.03}], "atoms_within_3.5_Å_of_the_moving_H_xyz": "H 0.00 0.00 0.00; O 0.68 1.31 0.08; Ga -0.63 -0.72 -1.50; Zn -1.76 -1.00 1.13; Zn 2.18 0.26 0.79; In -1.40 1.91 -0.17; O -1.15 1.04 -2.10; O 0.93 -0.41 -2.54; O -2.25 0.87 1.47; O 3.12 -0.74 -0.55; Ga 0.46 1.39 -3.01; O 2.38 -0.99 2.29", "imaginary_wavenumber_cm⁻¹": 1252}, "end": {"hydrogen_is": "a hydroxyl", "hydrogen": [{"nearest_O_Å": 0.982, "next_O_Å": 1.84, "between_those_O_Å": 2.82, "nearest_O's_metals": "Zn at 2.04 Å (4 O), Zn at 2.09 Å (4 O), In at 2.36 Å (5 O)", "Bader_charge_e": 0.57}], "trapped_electrons": {"of_the_highest_filled_level": "Ga with 3 O has 24% (and gains 0.83 e), Zn with 3 O has 17% (and gains 0.34 e)", "closest_of_those_metals": "Ga–Zn at 2.56 Å, against 3.22 in the perfect film"}}, "end_over_the_start_eV": {"r²SCAN": 0.08, "HSE06": 0.02, "DD-PBE0": 0.05, "HISS": 0.1, "HSE06, relaxed": 0.02}, "barrier_eV": {"r²SCAN": 1.44, "HSE06": 1.49, "DD-PBE0": 1.58, "HISS": 1.67, "HSE06, relaxed": 1.49}, "barrier's_range_across_methods": {"eV": 0.23, "percent_of_their_mean": 15}, "zero-point_change_eV": -0.06, "rates": {"100 °C": {"prefactor_THz": 120.0, "log10_of_the_rate_per_second": {"r²SCAN": -5.4, "HSE06": -6.1, "DD-PBE0": -7.2, "HISS": -8.6, "HSE06, relaxed": -6.1}, "range_in_decades": 3.2, "H's_rate_over_D's": 3.5}, "250 °C": {"prefactor_THz": 42.0, "log10_of_the_rate_per_second": {"r²SCAN": -0.3, "HSE06": -0.7, "DD-PBE0": -1.6, "HISS": -2.5, "HSE06, relaxed": -0.8}, "range_in_decades": 2.2, "H's_rate_over_D's": 2.1}, "400 °C": {"prefactor_THz": 29.0, "log10_of_the_rate_per_second": {"r²SCAN": 2.7, "HSE06": 2.3, "DD-PBE0": 1.6, "HISS": 0.9, "HSE06, relaxed": 2.3}, "range_in_decades": 1.7, "H's_rate_over_D's": 1.7}}}, {"hop": "from H on metal to a hydroxyl", "saddles_on_the_way": 1, "H_moves_Å": [2.89], "film's_change": {"furthest_move": "Zn by 0.45 Å"}, "saddle": {"its_unstable_mode_moves_most": "H", "hydrogen": [{"nearest_O_Å": 1.42, "next_O_Å": 2.45, "between_those_O_Å": 2.85, "nearest_O's_metals": "Ga at 1.93 Å (4 O), Zn at 2.05 Å (4 O), In at 2.21 Å (5 O)", "its_metals": "Ga at 1.81 Å (3 O)", "Bader_charge_e": 0.12}], "atoms_within_3.5_Å_of_the_moving_H_xyz": "H 0.00 0.00 0.00; O 1.38 0.33 0.01; Ga -1.52 0.40 -0.89; Zn 0.83 1.65 1.48; O -0.24 0.92 -2.26; Ga 1.53 0.90 -1.82; O -0.38 2.94 0.80; O 1.17 0.38 2.95; In 3.13 -0.96 -0.39; O -2.20 2.20 -1.29", "imaginary_wavenumber_cm⁻¹": 1293}, "end": {"hydrogen_is": "a hydroxyl", "hydrogen": [{"nearest_O_Å": 0.969, "next_O_Å": 2.57, "between_those_O_Å": 2.8, "nearest_O's_metals": "Ga at 1.95 Å (4 O), In at 2.26 Å (5 O), Zn at 2.31 Å (4 O)", "Bader_charge_e": 0.58}], "trapped_electrons": {"of_the_highest_filled_level": "Ga with 3 O has 24% (and gains 0.81 e), Zn with 3 O has 18% (and gains 0.36 e)", "closest_of_those_metals": "Ga–Zn at 2.55 Å, against 3.22 in the perfect film"}}, "end_over_the_start_eV": {"r²SCAN": 0.02, "HSE06": 0.0, "DD-PBE0": 0.07, "HISS": 0.13, "HSE06, relaxed": 0.0}, "barrier_eV": {"r²SCAN": 1.61, "HSE06": 1.7, "DD-PBE0": 1.85, "HISS": 1.97, "HSE06, relaxed": 1.7}, "barrier's_range_across_methods": {"eV": 0.36, "percent_of_their_mean": 21}, "zero-point_change_eV": -0.08, "rates": {"100 °C": {"prefactor_THz": 570.0, "log10_of_the_rate_per_second": {"r²SCAN": -7.0, "HSE06": -8.2, "DD-PBE0": -10.3, "HISS": -11.9, "HSE06, relaxed": -8.2}, "range_in_decades": 4.9, "H's_rate_over_D's": 3.8}, "250 °C": {"prefactor_THz": 180.0, "log10_of_the_rate_per_second": {"r²SCAN": -1.3, "HSE06": -2.1, "DD-PBE0": -3.6, "HISS": -4.7, "HSE06, relaxed": -2.2}, "range_in_decades": 3.5, "H's_rate_over_D's": 2.1}, "400 °C": {"prefactor_THz": 120.0, "log10_of_the_rate_per_second": {"r²SCAN": 2.0, "HSE06": 1.4, "DD-PBE0": 0.2, "HISS": -0.7, "HSE06, relaxed": 1.3}, "range_in_decades": 2.7, "H's_rate_over_D's": 1.8}}}, {"hop": "H moves among the metals", "saddles_on_the_way": 1, "H_moves_Å": [2.81], "film's_change": {"furthest_move": "O by 2.30 Å", "move_over_0.5_Å": "3 O, 2 Ga and 2 Zn", "bonds_broken": "2 Ga–O and 1 Zn–O", "bonds_made": "3 Ga–O"}, "saddle": {"its_unstable_mode_moves_most": "O", "hydrogen": [{"nearest_O_Å": 2.424, "its_metals": "Ga at 1.63 Å (3 O)", "Bader_charge_e": -0.45}], "moving_O's_metals": "Ga at 1.76 Å (3 O), Zn at 1.85 Å (3 O)", "atoms_within_3.5_Å_of_the_moving_O_xyz": "O 0.00 0.00 0.00; Ga 1.19 1.06 0.74; Zn -1.33 1.14 -0.59; H -0.09 0.30 2.40; Ga -1.19 -0.88 2.20; O -2.99 0.45 -0.95; O 0.93 2.84 1.13; O 2.97 1.31 0.73; O -1.67 3.00 -0.29", "imaginary_wavenumber_cm⁻¹": 108}, "end": {"hydrogen_is": "H on metal", "hydrogen": [{"nearest_O_Å": 2.627, "its_metals": "Ga at 1.54 Å (3 O)", "Bader_charge_e": -0.34}]}, "end_over_the_start_eV": {"r²SCAN": 1.04, "HSE06": 1.13, "DD-PBE0": 1.15, "HISS": 1.2, "HSE06, relaxed": 1.13}, "barrier_eV": {"r²SCAN": 1.97, "HSE06": 2.05, "DD-PBE0": 2.13, "HISS": 2.25, "HSE06, relaxed": 2.04}, "barrier's_range_across_methods": {"eV": 0.27, "percent_of_their_mean": 13}, "zero-point_change_eV": -0.05, "rates": {"100 °C": {"prefactor_THz": 63.0, "log10_of_the_rate_per_second": {"r²SCAN": -12.9, "HSE06": -13.8, "DD-PBE0": -15.0, "HISS": -16.5, "HSE06, relaxed": -13.8}, "range_in_decades": 3.7, "H's_rate_over_D's": 1.0}, "250 °C": {"prefactor_THz": 55.0, "log10_of_the_rate_per_second": {"r²SCAN": -5.3, "HSE06": -6.0, "DD-PBE0": -6.8, "HISS": -7.9, "HSE06, relaxed": -5.9}, "range_in_decades": 2.6, "H's_rate_over_D's": 1.0}, "400 °C": {"prefactor_THz": 52.0, "log10_of_the_rate_per_second": {"r²SCAN": -1.1, "HSE06": -1.6, "DD-PBE0": -2.3, "HISS": -3.1, "HSE06, relaxed": -1.6}, "range_in_decades": 2.0, "H's_rate_over_D's": 1.0}}}]}], "note_on_the_runs": "A run of rough relaxations has up to four, with the time of all and the steps of the longest.", "run_times": ["rough r²SCAN relaxations of a search, in our DFT code, 9 runs (168 atoms): 293 to 660 s each on 8 vCPUs (AMD EPYC).", "rough r²SCAN bands, with their saddles and descents, in our DFT code, 15 runs (168 atoms): 559 to 4,353 s each on 8 vCPUs (AMD EPYC, Intel Xeon).", "r²SCAN saddle search and single point, in our DFT code, 3 runs (168 atoms): 370 to 523 s each on 8 vCPUs (AMD EPYC).", "single points in HSE06, DD-PBE0, HISS, with the search for lower states, in our DFT code, 6 runs (168 atoms): 40 to 50 s each on one H200.", "HSE06 saddle search and single point, in our DFT code, 3 runs (168 atoms): 35 to 42 s each on one H200.", "r²SCAN relaxation and single point, in our DFT code, 3 runs (168 atoms): 302 to 357 s each on 8 vCPUs (AMD EPYC).", "HSE06 relaxation and single point, in our DFT code, 3 runs (168 atoms): 22 to 26 s each on one H200.", "the whole cell's rough r²SCAN force constants, by finite differences, in our DFT code, 4 runs (168 atoms): 216 to 229 s each on one H200."]}